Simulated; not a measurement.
{"series": "Covers on the 1.19 nm (101) film of MoSi2 (C11b) with both faces ending in Si that, as cut, lies 0.99 Å above the next layer, of Mo", "what_changes": "the element on its upper face, at 7.4 atoms per nm²", "about": "These values are gathered from the members' own records, and the series may have further members that aren't given here. A pair of members is compared in the methods that have both. The methods disagree on it if two put it in opposite orders, each by more than any stated margin, and it's otherwise too close to tell if one is within that margin. Signs are counted likewise. A percentage is null where the mean size is within the margin. Agreement between methods doesn't show that they're right.", "quantities": [{"quantity": "the change in the ballistic conductance along [010], in % of the bare film's", "methods_and_checks": ["Plane-wave DFT in VASP, for perfect, free-standing cuts through the crystal, relaxed in r²SCAN, and scaled to each other method's lattice. The cover has one atom in each repeat of the bare film, or 7.4 per nm². It's perfectly ordered, so it changes the bands but scatters nothing. Its atoms lie 3.2 Å apart, in rows that are 4.2 Å apart and run at 0° to [010] and 69° to [1-1-1]. Sizes are nominal. The ballistic conductance counts the open channels at 300 K, and isn't a resistivity. It hasn't been checked against measurements."], "members": [{"member": "Cl", "note": "Cl atoms this close in their rows probably repel one another, so they bind more weakly than in a sparser cover, and their overlap may be much of the change in conductance.", "r²SCAN": -43.0, "PBEsol": -41.0, "RPBE": -43.0}, {"member": "F", "r²SCAN": -42.0, "PBEsol": -38.0, "RPBE": -41.0}, {"member": "H", "r²SCAN": -37.0, "PBEsol": -31.0, "RPBE": -34.0}, {"member": "N", "note": "An atom moved by 1.6 Å from the bare film, so this has partly rebuilt itself, and may no longer have the named faces or the crystal's packing.", "r²SCAN": -32.0, "PBEsol": -28.0, "RPBE": -29.0}, {"member": "O", "r²SCAN": -9.0, "PBEsol": -7.0, "RPBE": -8.0}], "agreement": {"margin": 3.0, "all methods": {"on_each_member's_sign": {"agree": 5, "disagree": 0}, "on_each_pair's_order": {"agree": 8, "disagree": 0, "too_close_to_tell": 2}}, "PBEsol against r²SCAN": {"on_each_member's_sign": {"agree": 5, "disagree": 0}, "on_each_pair's_order": {"agree": 8, "disagree": 0, "too_close_to_tell": 2}, "mean_difference": 3.6, "mean_absolute_difference_as_percent_of_the_mean_size": 11.0, "mean_absolute_difference_in_changes_between_members_as_percent_of_their_mean_size": 12.8}, "RPBE against r²SCAN": {"on_each_member's_sign": {"agree": 5, "disagree": 0}, "on_each_pair's_order": {"agree": 9, "disagree": 0, "too_close_to_tell": 1}, "mean_difference": 1.6, "mean_absolute_difference_as_percent_of_the_mean_size": 4.9, "mean_absolute_difference_in_changes_between_members_as_percent_of_their_mean_size": 10.3}}}, {"quantity": "the change in the ballistic conductance along [1-1-1], in % of the bare film's", "methods_and_checks": ["Plane-wave DFT in VASP, for perfect, free-standing cuts through the crystal, relaxed in r²SCAN, and scaled to each other method's lattice. The cover has one atom in each repeat of the bare film, or 7.4 per nm². It's perfectly ordered, so it changes the bands but scatters nothing. Its atoms lie 3.2 Å apart, in rows that are 4.2 Å apart and run at 0° to [010] and 69° to [1-1-1]. Sizes are nominal. The ballistic conductance counts the open channels at 300 K, and isn't a resistivity. It hasn't been checked against measurements."], "members": [{"member": "Cl", "note": "Cl atoms this close in their rows probably repel one another, so they bind more weakly than in a sparser cover, and their overlap may be much of the change in conductance.", "r²SCAN": -45.0, "PBEsol": -45.0, "RPBE": -45.0}, {"member": "F", "r²SCAN": -43.0, "PBEsol": -40.0, "RPBE": -42.0}, {"member": "H", "r²SCAN": -32.0, "PBEsol": -28.0, "RPBE": -30.0}, {"member": "N", "note": "An atom moved by 1.6 Å from the bare film, so this has partly rebuilt itself, and may no longer have the named faces or the crystal's packing.", "r²SCAN": -31.0, "PBEsol": -29.0, "RPBE": -29.0}, {"member": "O", "r²SCAN": -14.0, "PBEsol": -12.0, "RPBE": -13.0}], "agreement": {"margin": 3.0, "all methods": {"on_each_member's_sign": {"agree": 5, "disagree": 0}, "on_each_pair's_order": {"agree": 8, "disagree": 0, "too_close_to_tell": 2}}, "PBEsol against r²SCAN": {"on_each_member's_sign": {"agree": 5, "disagree": 0}, "on_each_pair's_order": {"agree": 8, "disagree": 0, "too_close_to_tell": 2}, "mean_difference": 2.2, "mean_absolute_difference_as_percent_of_the_mean_size": 6.7, "mean_absolute_difference_in_changes_between_members_as_percent_of_their_mean_size": 12.2}, "RPBE against r²SCAN": {"on_each_member's_sign": {"agree": 5, "disagree": 0}, "on_each_pair's_order": {"agree": 8, "disagree": 0, "too_close_to_tell": 2}, "mean_difference": 1.2, "mean_absolute_difference_as_percent_of_the_mean_size": 3.6, "mean_absolute_difference_in_changes_between_members_as_percent_of_their_mean_size": 6.8}}}]}